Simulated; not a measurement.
{"formula": "Fr3AlGe2O7", "space_group": "C2/c", "property": "relaxed structure and formation energy", "method": {"name": "r²SCAN", "program": "dft", "known_error": "On oxides and halides in our tests, it missed measured formation enthalpies by 0.07 eV per atom and volumes by 1% on average."}, "notes": ["The values with spin–orbit coupling rest on a further run, with no atom moved. All the others leave it out.", "The hull is built from a list of measured and predicted phases of these elements, in the same method. Most of those were relaxed by a learned potential and then loosely by DFT, which in a few left the potential's cell as it was.", "A label such as Fr1 counts that element's sites, in the structure's order.", "Our list of phases has no other structure of this formula, so none was compared.", "Nearly all the compounds of Fr from which the hull is built are copies of like elements' compounds, so a missing competing phase is likelier than usual.", "Francium has no stable isotope, so this crystal is radioactive.", "The gap in r²SCAN is typically 20 to 30% too narrow, by our tests."], "structure": {"cell": {"a": 9.859, "b": 17.566, "c": 7.713, "beta": 126.72}, "sites": [["Fr", "4e", 0, 0.0144, 0.25], ["Fr", "8f", 0.2092, 0.1955, 0.7262], ["Al", "4e", 0, 0.443, 0.25], ["Ge", "8f", 0.158, 0.4019, 0.7368], ["O", "4e", 0, 0.6427, 0.25], ["O", "8f", 0.0964, 0.3814, 0.4745], ["O", "8f", 0.1476, 0.1355, 0.0668], ["O", "8f", 0.1554, 0.4988, 0.2676]], "relaxed_in": "r²SCAN", "before_relaxation": {"source": "a guess, made by putting other elements into another crystal's structure, with its cell estimated from like compounds, by learned potentials and a fit to DFT's volumes", "space_group": "C2/c", "cell": {"a": 9.811, "b": 17.586, "c": 7.775, "beta": 126.78}, "sites": [["Fr", "4e", 0, 0.0143, 0.25], ["Fr", "8f", 0.2138, 0.1954, 0.7329], ["Al", "4e", 0, 0.4427, 0.25], ["Ge", "8f", 0.1622, 0.4002, 0.7391], ["O", "4e", 0, 0.6451, 0.25], ["O", "8f", 0.0991, 0.3797, 0.475], ["O", "8f", 0.1397, 0.1375, 0.0616], ["O", "8f", 0.1592, 0.4991, 0.2689]]}}, "values": {"formation_energy_eV_per_atom": -2.189, "energy_above_hull_meV_per_atom": 0, "band_gap_eV": 3.88, "gap_is_direct": false, "least_direct_gap_eV": 3.91, "density_g_per_cm3": 5.91, "volume_Å3_per_atom": 20.59, "magnetic_order": "none", "formation_energy_with_spin_orbit_eV_per_atom": -2.19, "band_gap_with_spin_orbit_eV": 3.85, "least_direct_gap_with_spin_orbit_eV": 3.9, "dimensions_of_bonding": 3, "is_polar": false, "nearest_neighbours_Å": {"Ge–O": 1.71, "Al–O": 1.75, "Fr–O": 3.01}, "neighbours": {"Fr1": "10 O at 3.21 to 3.69 Å and 2 Ge at 3.62 Å", "Fr2": "9 O at 3.01 to 3.65 Å and 1 Ge at 3.67 Å", "Al": "4 O (2 at 1.75 and 2 at 1.76 Å) [AlO₄ tetrahedron, angles 104 to 112°]", "Ge": "4 O at 1.71 to 1.80 Å [GeO₄ tetrahedron, angles 105 to 112°]", "O1": "2 Ge at 1.80 Å (128° apart) and 4 Fr (2 at 3.40 and 2 at 3.58 Å)", "O2": "1 Al at 1.76 Å, 1 Ge at 1.77 Å (Al–O–Ge 128°) and 4 Fr at 3.36 to 3.69 Å", "O3": "1 Ge at 1.71 Å and 5 Fr at 3.01 to 3.33 Å", "O4": "1 Al at 1.75 Å, 1 Ge at 1.76 Å (Al–O–Ge 129°) and 3 Fr (1 at 3.21, 1 at 3.49 and 1 at 3.65 Å)"}, "shortest_distances_of_other_pairs_Å": {"Al–Ge": 3.17, "Ge–Ge": 3.24, "Fr–Al": 3.68, "Fr–Fr": 3.89}, "lowest_mixture_of_other_formulas": [{"formula": "Fr2GeO3", "space_group": "P2_1/c", "share_of_atoms": 0.692, "formation_energy_eV_per_atom": -1.827, "structure_is_by_analogy": true}, {"formula": "Al2GeO5", "space_group": "P-1", "share_of_atoms": 0.308, "formation_energy_eV_per_atom": -2.762, "structure_is_by_analogy": true}], "energy_above_that_mixture_meV_per_atom": -75}, "notes_on_the_results": {"notes": ["DFT reaches this structure both by itself and after a learned potential has taken the relaxation's first steps. No distortion of lower symmetry was looked for, except any that an order of spins or orbitals brings, so the crystal may be unstable against one.", "Through its 4 O, Al shares corners with 4 Ge. Through its 4 O, Ge shares corners with 2 Al and 1 Ge (Ge–O–Ge 128°). That count leaves out Fr.", "The formation energy is relative to bcc Fr (a calculated form, as the solid has never been made), fcc Al, diamond Ge and O₂ molecules.", "The relaxed crystal is itself among the listed phases, one built by analogy with a form of Cs₃AlGe₂O₇.", "No moments survive from a start with parallel spins.", "The band gap is indirect, from the zone-boundary point k = (0.5, 0.5, −0.5) to Γ. The least direct gap lies at Γ. Here k is in the reciprocal axes of the conventional cell."]}, "run_times": {"relaxation_and_ground_state": ["The learned potential PET-MAD, first guess at the structure, which DFT may not use (26 atoms): 11 s on 4 vCPUs (AMD EPYC).", "r²SCAN single point, 3 runs (26 atoms): from 25 s (75 k-points) to 42 s (3×3×3 k-mesh, spin-polarised) on 16 vCPUs (Intel Xeon), summing to 1.8 min.", "r²SCAN single point (26 atoms, 12 k-points): 37 s on 4 vCPUs (Intel Xeon).", "r²SCAN relaxation, 2 runs (26 atoms): 47 s (12 k-points, 6 steps) and 1.9 min (3×3×3 k-mesh, 9 steps) on 16 vCPUs (Intel Xeon).", "r²SCAN single point with band energies, 3 runs (26 atoms, 3×3×3 k-mesh): from 28 s (bands at 15 k-points) to 46 s (bands at 71 k-points) on 16 vCPUs (Intel Xeon), summing to 1.8 min.", "r²SCAN+SOC single point with band energies (26 atoms, 12 k-points, bands at 11 k-points): 2.1 min on 16 vCPUs (Intel Xeon).", "Together these used 2.3 vCPU-hours."]}}